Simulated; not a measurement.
{"material": "P-3c1 Mg₄Ta₂O₉(0001) on R-3c Ga₂O₃(0001)", "family": "junctions of semiconductors and insulators", "design": {"substrate": "Ga2O3 R-3c", "film": "Mg4Ta2O9", "fit": 1}, "method": "One abrupt interface between two stoichiometric slabs in vacuum, at 0 K, with the film strained to the substrate. Indices are on the axes of each space group's standard setting. Each crystal was relaxed beforehand in r²SCAN+rVV10 in VASP. The learned potential PET-MAD ranked its faces and endings, and with D3 chose the arrangement, and but for magnetic metals and some other magnets set the film's thinning and inner displacements and each slab's far face, which DFT holds as they are. r²SCAN+rVV10 in our DFT code (PAW, 480 eV, dipole correction) relaxed up to 6 Å on each side of the interface, and the same atoms of each slab alone, for up to three pairs of endings. The values are those of the pair with the highest work of separation less the cost of its two cuts, which is the potential's less what the bare slabs gain in DFT. Band edges are those of the unstrained bulk crystals in HSE06, plus any spin–orbit shift from r²SCAN in VASP, lined up by the atoms' potentials in each slab's middle, and followed to the interface along any field there.", "check_against_measurements": {"summary": "The valence offsets were compared with published measurements on 103 pairs, whatever face was measured, and the conduction offsets on 40, many of them derived from measured gaps. They were 0.91 and 0.93 eV off (root mean square). Half of the valence offsets were within 0.38 eV, but 19 missed by over 1 eV, and the worst by 3.9 eV. Sorted afterwards, those with a face that is said to be made neutral by a partly filled plane, or with a warning of a field, did no better than predicting no change, and those with a gap of over 6 eV were about 1.2 eV off. The work and the dipole are unchecked. About a fifth of the library was added after this comparison: most of its magnets, ordered alloys and semimetals, every crystal of over 24 atoms, and those with Pr, Nd or a noble gas.", "properties": {"valence offset": {"bar": "missed, with a mean error in a change of 0.92 eV, against a bar of 0.35 and 1.76 for predicting no change", "least_change_taken_as_resolved": "0.95 eV"}, "conduction offset": {"bar": "missed, with a mean error in a change of 0.70 eV, against a bar of 0.35 and 1.42 for predicting no change", "least_change_taken_as_resolved": "0.95 eV"}}}, "known_limit": "Our DFT code often warns that a k-mesh, which is shifted off Γ, lacks the crystal's symmetry. For 107 bulk crystals with that warning, the HSE06 gaps were within 0.1 eV of VASP's. Its effect on the slabs is untested.", "warnings": ["Only those faces of Mg₄Ta₂O₉ that have small cells were tried, so it may have one of lower energy.", "Nothing tests how far the two crystals would react in time, or whether this interface could be grown. Other faces, endings or oxygen contents can give very different values."], "substrate": {"formula": "Ga2O3", "space_group": "R-3c", "lattice_lengths_A": [4.985, 4.985, 13.421], "face": "(0001)", "cells_in_the_ending": 1, "outer_planes_before_relaxing": "Ga, O₃ at 0.8 Å, Ga at 1.6 Å, Ga at 2.2 Å", "on_the_relaxed_bare_face": "each element's outermost atom lies at a depth of 0.0 Å for Ga and 0.1 Å for O", "hse06_gap_eV": 4.63, "r2scan_rvv10_gap_without_spin_orbit_coupling_eV": 3.53, "spin_orbit_coupling_included": true, "bare_ionisation_energy_eV": 7.95, "bare_electron_affinity_eV": 3.31}, "film": {"formula": "Mg4Ta2O9", "space_group": "P-3c1", "lattice_lengths_A": [5.135, 5.135, 13.96], "face": "(0001)", "cells_in_the_ending": 1, "outer_planes_before_relaxing": "Mg, O₃ at 1.0 Å, Ta at 1.8 Å, Mg at 2.4 Å", "on_the_relaxed_bare_face": "each element's outermost atom lies at a depth of 0.0 Å for Mg, 0.5 Å for O and 1.3 Å for Ta", "note": "The lattice lengths are the unstrained crystal's, and the bare levels the strained film's.", "hse06_gap_eV": 5.89, "r2scan_rvv10_gap_without_spin_orbit_coupling_eV": 4.82, "spin_orbit_coupling_included": true, "bare_ionisation_energy_eV": 5.79, "bare_electron_affinity_eV": -0.1}, "fit": "1 cell of Mg₄Ta₂O₉(0001) on 1 of Ga₂O₃(0001), with [2-1-10] along [1-210], in 21.5 Å² and 85 atoms; the film is strained by −2.9% and −2.9% in the plane and +2.1% along its normal", "values": {"valence_offset_eV": -0.64, "conduction_offset_eV": 0.62, "work_of_separation_J_per_m2": 2.97, "shortest_distance_across_A": 2.06, "interface_dipole_eV": -2.8, "alignment": "straddling (type I), with the lower conduction edge in Ga₂O₃ and the higher valence edge in Ga₂O₃"}, "standard_errors": {}, "definitions": {"valence_offset_eV": "The film's valence edge less the substrate's.", "conduction_offset_eV": "The film's conduction edge less the substrate's.", "work_of_separation_J_per_m2": "The energy to part the interface into two relaxed slabs, with the film still strained.", "shortest_distance_across_A": "The shortest distance between an atom of the substrate and one of the film.", "interface_dipole_eV": "How far joining raises the film's levels against the substrate's, from where a common vacuum level puts them."}, "search": ["the learned potential PET-MAD, with D3's dispersion, relaxed 32 placings, and has a work of separation of 2.98 J/m² for this one", "Ga₂O₃ ends, before relaxing and in one cell of its face, in Ga, O₃ at 0.8 Å, Ga at 1.6 Å, Ga at 2.2 Å", "Mg₄Ta₂O₉ ends, before relaxing and in one cell of its face, in Mg, O₃ at 1.0 Å, Ta at 1.8 Å, Mg at 2.4 Å"], "other_endings": [], "bonding": "shortest distance across 2.06 Å (Mg–O, the film's atom first); contacts within 1.17 times their covalent radii and 0.7 Å of both atoms' shortest: Mg–O 13.9 per nm² at 2.06 Å, O–Ga 13.9 per nm² at 2.18 Å, Mg–Ga 4.6 per nm² at 2.76 Å", "structure": {"cell_A": [[4.985, 0.0, 0.0], [-2.493, 4.318, 0.0], [0.0, 0.0, 51.2]], "symbols": "Ga O O O Ga Ga O O O Ga Ga O O O Ga Ga O O O Ga Ga O O O Ga Ga O O O Ga Ga O O O Ga Ga O O O Ga Mg O O O Ta Mg O O O Mg Ta O O O Mg Mg O O O Ta Mg O O O Mg Ta O O O Mg Mg O O O Ta Mg O O O Mg Ta O O O Mg", "substrate_atoms": 40, "positions_from_the_learned_potential_A": [[-0.0, 2.88, 6.81], [1.77, 2.94, 6.95], [1.55, 0.06, 6.95], [4.15, 1.32, 6.95], [2.49, 1.44, 7.84], [4.98, 0.0, 8.19], [3.26, 2.78, 9.19], [0.95, 1.43, 9.19], [3.27, 0.11, 9.19], [-0.0, 2.88, 10.04], [2.49, 1.44, 10.61], [-0.76, 1.57, 11.44], [1.51, 2.88, 11.44], [-0.76, 4.19, 11.44], [2.49, 4.32, 12.26], [-0.0, 2.88, 12.85], [0.76, 1.31, 13.68], [0.98, 4.32, 13.68], [3.25, 3.01, 13.68], [2.49, 1.44, 14.5], [2.49, 4.32, 15.09], [1.74, 0.13, 15.91], [4.01, 1.44, 15.91], [1.74, 2.75, 15.91], [-0.0, 2.88, 16.74], [2.49, 1.44, 17.32], [0.76, 4.19, 18.15], [-1.51, 2.88, 18.15], [0.76, 1.57, 18.15], [0.0, 0.0, 18.96], [0.0, 2.88, 19.56], [1.74, 3.0, 20.38], [1.52, 0.01, 20.38], [4.22, 1.31, 20.38], [2.49, 1.44, 21.21], [0.0, 0.0, 21.78], [3.26, 2.78, 22.62], [0.95, 1.44, 22.62], [3.27, 0.1, 22.62], [0.0, 2.88, 23.36], [0.01, 2.88, 44.39], [1.65, 0.13, 43.89], [1.8, 2.83, 43.89], [4.05, 1.35, 43.9], [-2.49, 4.32, 43.01], [2.5, 1.44, 42.5], [3.51, 0.01, 41.52], [-1.75, 3.04, 41.52], [0.75, 1.28, 41.52], [0.01, 2.88, 40.62], [0.01, 0.0, 40.02], [-0.74, 1.51, 39.17], [1.57, 2.92, 39.16], [-0.81, 4.21, 39.16], [2.5, 1.44, 38.16], [0.01, 2.88, 37.76], [3.24, 2.81, 36.76], [0.94, 1.4, 36.76], [3.31, 0.11, 36.76], [0.01, 0.0, 35.9], [2.5, 1.44, 35.28], [1.47, 0.01, 34.4], [4.26, 1.26, 34.4], [1.78, 3.05, 34.4], [0.01, 2.88, 33.52], [0.01, 0.0, 32.89], [0.82, 4.2, 32.04], [0.74, 1.52, 32.04], [-1.54, 2.93, 32.03], [2.5, 1.44, 31.04], [0.01, 2.88, 30.63], [1.68, 0.13, 29.64], [1.77, 2.81, 29.63], [4.05, 1.4, 29.63], [0.01, 0.0, 28.78], [2.5, 1.44, 28.16], [3.53, 0.01, 27.28], [-1.76, 3.05, 27.28], [0.74, 1.27, 27.28], [0.0, 2.88, 26.4], [0.0, 0.0, 25.76], [-0.71, 1.54, 24.94], [1.52, 2.93, 24.94], [-0.8, 4.17, 24.94], [2.5, 1.44, 23.97]], "relaxed_positions_A": [[-0.0, 2.88, 6.81], [1.77, 2.94, 6.95], [1.55, 0.06, 6.95], [4.15, 1.32, 6.95], [2.49, 1.44, 7.84], [4.98, 0.0, 8.19], [3.26, 2.78, 9.19], [0.95, 1.43, 9.19], [3.27, 0.11, 9.19], [-0.0, 2.88, 10.04], [2.49, 1.44, 10.61], [-0.76, 1.57, 11.44], [1.51, 2.88, 11.44], [-0.76, 4.19, 11.44], [2.49, 4.32, 12.26], [0.0, 2.88, 12.85], [0.76, 1.31, 13.68], [0.98, 4.32, 13.68], [3.25, 3.01, 13.68], [2.49, 1.44, 14.5], [2.49, 4.32, 15.09], [1.74, 0.13, 15.91], [4.01, 1.44, 15.91], [1.74, 2.75, 15.91], [0.0, 2.88, 16.74], [2.49, 1.44, 17.32], [0.76, 4.19, 18.14], [-1.51, 2.88, 18.14], [0.76, 1.57, 18.14], [-0.0, 0.0, 18.95], [0.0, 2.88, 19.56], [1.74, 3.0, 20.37], [1.52, 0.01, 20.37], [4.22, 1.31, 20.37], [2.49, 1.44, 21.21], [0.0, 0.0, 21.76], [3.26, 2.78, 22.6], [0.95, 1.44, 22.6], [3.27, 0.1, 22.6], [0.0, 2.88, 23.36], [0.0, 2.88, 44.38], [1.64, 0.13, 43.89], [1.79, 2.83, 43.89], [4.05, 1.35, 43.89], [-2.49, 4.32, 43.01], [2.5, 1.44, 42.5], [3.51, 0.0, 41.52], [-1.76, 3.04, 41.52], [0.74, 1.28, 41.52], [0.0, 2.88, 40.62], [0.0, 0.0, 40.02], [-0.74, 1.51, 39.16], [1.56, 2.92, 39.16], [-0.81, 4.21, 39.16], [2.5, 1.44, 38.16], [0.0, 2.88, 37.76], [3.24, 2.81, 36.76], [0.94, 1.4, 36.76], [3.31, 0.11, 36.75], [0.0, 0.0, 35.9], [2.5, 1.44, 35.28], [1.46, 0.01, 34.4], [4.25, 1.26, 34.4], [1.77, 3.05, 34.4], [0.0, 2.88, 33.52], [0.0, 0.0, 32.89], [0.82, 4.2, 32.03], [0.74, 1.52, 32.03], [-1.54, 2.93, 32.03], [2.5, 1.44, 31.04], [0.0, 2.88, 30.63], [1.68, 0.12, 29.63], [1.76, 2.81, 29.63], [4.05, 1.39, 29.63], [0.0, 0.0, 28.78], [2.5, 1.44, 28.16], [3.52, 0.01, 27.27], [-1.76, 3.05, 27.27], [0.74, 1.27, 27.27], [0.0, 2.88, 26.39], [0.0, 0.0, 25.76], [-0.71, 1.53, 24.92], [1.53, 2.93, 24.92], [-0.81, 4.17, 24.92], [2.49, 1.44, 23.96]], "largest_force_eV_per_A": 0.044}, "run_times": ["structure search with the learned potential PET-MAD and D3 (85 atoms): 331 s on 16 vCPUs (AMD EPYC).", "r²SCAN+rVV10 potentials and edges of a bulk crystal in our DFT code, 2 runs (10 to 30 atoms): 5 to 8 s each on 16 vCPUs (AMD EPYC).", "HSE06 band edges of a bulk crystal in our DFT code (10 atoms): 7 s on 16 vCPUs (AMD EPYC).", "HSE06 band edges of a bulk crystal in our DFT code (30 atoms): 26 s on 60 vCPUs (AMD EPYC).", "r²SCAN+rVV10 relaxation of a slab in our DFT code, 3 runs (40 to 85 atoms): 56 to 246 s each on 16 vCPUs (Intel Xeon).", "r²SCAN+rVV10 single point of a slab in our DFT code, 3 runs (40 to 85 atoms): 50 to 162 s each on 16 vCPUs (Intel Xeon)."]}